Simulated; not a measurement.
{"subject": "Diffusion of Sn along the (11-21)[1-100] symmetric tilt boundary of Ru (hcp)", "series": ["Solutes and the host's own atoms diffusing along the (11-21)[1-100] symmetric tilt boundary of Ru (hcp), in which the moving element changes", "Diffusion of Sn along grain boundaries of Ru (hcp), in which the boundary changes", "Diffusion of Sn along the (11-21)[1-100] symmetric tilt boundary of metals, in which the host changes"], "method": "Plane-wave PAW r²SCAN, at a cutoff of 450 eV, with no spin–orbit coupling, zero-point energy, tunnelling or entropy. The periodic cell has 160 sites and one defect, 9.4 Å from its images. Its size is fixed, as are the atoms at its second boundary, 12.9 Å away. The perfect crystal's cell has 96 sites, and meshes that are about as dense. A learned potential proposed the defect's forms and the hops between them, some of several atoms at once, within about 4.5 Å of the boundary. An optimiser of ours then relaxed on r²SCAN's forces the forms that might be lowest, and the forms and saddles of the lowest routes, aiming at 0.03 eV/Å, on 5 k-points and with a Gaussian smearing of 0.25 eV. Those runs had no spin. It passed by those of the host's hops that the potential, corrected by the case's DFT results, put about 0.3 eV or more under their route's top. Hops in which atoms pass from site to site in a ring round the cell were left out. Each relaxed hop was traced from end to end, in steps that move no atom by more than about 1 Å, so a short one may have no points but its ends and its top. No frequencies were calculated. Each energy is a single point on 29 k-points, with a search for lower electronic states, extrapolated from a smearing of 0.15 eV. There the program solves a few k-points and interpolates to the rest, and the search's trials take a coarser mesh. The other methods are such single points on r²SCAN's deciding structures, on 29 k-points, scaled to their own volume of Ru: PBEsol (360 eV, lengths × 0.9954) and RPBE (360 eV, lengths × 1.0116). Lengths, charges and moments are r²SCAN's. A route is a chain of hops that carries Sn on without end, at least partly along the named direction, and its migration barrier is its highest point over that defect's lowest form. A guest and its vacancy or extra atom travel together, within about half the cell's width, so routes on which they part are left out. Each activation energy counts from the lowest state in its own cell, so where the boundary binds the mover it can have a higher one than the crystal and still carry more. An activation energy adds the cost of forming that defect from the lowest state of Sn in the same cell, with the host's atoms taken from or given to the perfect crystal.", "known_errors": "In random cases without a gap, a second search, twice as hard and on another potential, changed the easiest direction's value by 0.03 eV on average (2% of the mean value), and by over 0.1 eV in 4 of 32, and the other direction's by 0.02 eV on average (1% of the mean value), and by over 0.1 eV in 3 of 32. In tests, mostly of metals' grain boundaries, a new search in a cell of about twice the area changed the easiest direction's value by 0.15 eV on average (8% of the mean value), and by over 0.1 eV in 7 of 12, and the other direction's by 0.13 eV on average (6% of the mean value), and by over 0.1 eV in 3 of 11. One ordered boundary or interface at 0 K isn't a real one, which is more disordered and has many routes.", "lab_check": "This sort missed its lab check, of activation energies in metals. Differences between guests in one metal were off by 0.41 eV, or 148% of their measured size. Differences between metals' self-diffusion were off by 0.50 eV, or 54% of their measured size. Most guests' measurements are of the triple product, which includes segregation, and were compared with the route's top over the guest in the perfect crystal. The median of three of our higher-energy boundaries stood for a polycrystal. Each was taken in its easiest direction, though a real polycrystal needs the harder ones too.", "clean_boundary": {"method": "r²SCAN", "crystal": "hcp", "disorientation_deg": 35.21, "energy_J_m2": 0.995, "excess_volume_A": 0.05, "work_of_separation_J_m2": 6.13, "roomiest_hole_radius_A": 1.89, "roomiest_hole_radius_in_the_bulk_A": 1.89, "repeat_in_coincidence_cells": 1, "found_by": "A search of 2,897 trials on interatomic potentials, ranked by the learned PET-MAD, varied the grains' slide, the boundary's number of atoms and its repeat, at the crystal's composition. r²SCAN relaxed the lowest candidates, and this is the lowest of those that ended soundly, or the simplest that ties with it."}, "in_the_perfect_crystal": [{"defect": "Sn on a site", "searched": {"PET-MAD": {"starts": 5, "forms": 1}, "r²SCAN": {"forms": 1}}, "forms": [{"form": "A", "Sn": {"neighbours_A": {"Ru": [2.72, 2.72, 2.72, 2.72, 2.72, 2.72, 2.76, 2.76, 2.76, 2.76, 2.76, 2.77]}, "next_atom_beyond_those_A": 3.78, "Voronoi_volume_A3": 14.5, "from_the_nearest_Ru_site_A": 0.0, "Bader_charge_e": 0.64}, "over_the_lowest_form_eV": {"r²SCAN": 0.0}}], "lowest_form_over_the_lowest_state_of_Sn_here_eV": {"r²SCAN": 0.0, "PBEsol": 0.0, "RPBE": 0.0}}, {"defect": "Sn in place of Ru, with one Ru vacancy", "searched": {"PET-MAD": {"starts": 40, "forms": 8, "paths": 30}, "r²SCAN": {"forms": 3, "paths": 3, "further_tops_looked_at": 3}}, "forms": [{"form": "A", "Sn": {"neighbours_A": {"Ru": [2.66, 2.66, 2.69, 2.69, 2.76, 2.76, 2.77, 2.82, 2.82, 2.83, 2.83]}, "next_atom_beyond_those_A": 3.67, "Voronoi_volume_A3": 16.1, "from_the_nearest_Ru_site_A": 0.16, "Bader_charge_e": 0.6}, "emptiest_Ru_site_before_it_was_emptied": {"neighbours_A": {"Ru": [2.64, 2.64, 2.64, 2.64, 2.64, 2.64, 2.7, 2.7, 2.7, 2.7, 2.7, 2.7]}, "next_atom_beyond_those_A": 3.78, "Voronoi_volume_A3": 13.5}, "nearest_atom_to_that_site_now_A": 2.48, "Sn_to_that_A": 2.48, "over_the_lowest_form_eV": {"r²SCAN": 0.0}}, {"form": "B", "Sn": {"neighbours_A": {"Ru": [2.68, 2.68, 2.7, 2.71, 2.71, 2.73, 2.77, 2.77, 2.81, 2.82, 2.9]}, "next_atom_beyond_those_A": 3.67, "Voronoi_volume_A3": 16.0, "from_the_nearest_Ru_site_A": 0.13, "Bader_charge_e": 0.59}, "emptiest_Ru_site_before_it_was_emptied": {"neighbours_A": {"Ru": [2.64, 2.64, 2.64, 2.64, 2.64, 2.64, 2.7, 2.7, 2.7, 2.7, 2.7, 2.7]}, "next_atom_beyond_those_A": 3.78, "Voronoi_volume_A3": 13.5}, "nearest_atom_to_that_site_now_A": 2.57, "Sn_to_that_A": 2.57, "over_the_lowest_form_eV": {"r²SCAN": 0.1}}], "lowest_form_over_the_lowest_state_of_Sn_here_eV": {"r²SCAN": 2.25, "PBEsol": 2.44, "RPBE": 2.1}, "main_hops": [{"hop": 1, "between_forms": ["B", "B"], "atoms_that_move_A": [["Sn", 2.44]], "Sn_at_the_top": {"neighbours_A": {"Ru": [2.46, 2.52, 2.52, 2.59, 2.9, 2.9, 2.91, 2.91]}, "next_atom_beyond_those_A": 3.49, "Voronoi_volume_A3": 17.8, "Bader_charge_e": 0.67}, "top_over_its_two_ends_eV": {"r²SCAN": [0.96, 0.96]}, "top_over_the_lowest_form_eV": {"r²SCAN": 1.06}}, {"hop": 2, "between_forms": ["B", "one that isn't listed"], "atoms_that_move_A": [["Ru", 2.6]], "Ru_at_the_top": {"neighbours_A": {"Ru": [2.38, 2.44, 2.44, 2.54, 2.79, 2.79, 2.84, 2.84]}, "next_atom_beyond_those_A": 3.42, "Voronoi_volume_A3": 16.8, "Bader_charge_e": 0.08}, "top_over_the_lowest_form_eV": {"r²SCAN": 2.52}}, {"hop": 3, "between_forms": ["B", "B"], "atoms_that_move_A": [["Ru", 2.8]], "Ru_at_the_top": {"neighbours_A": {"Ru": [2.35, 2.48, 2.48, 2.79, 2.79, 2.79, 2.79], "Sn": [2.63]}, "next_atom_beyond_those_A": 3.43, "Voronoi_volume_A3": 16.9, "Bader_charge_e": -0.01}, "top_over_its_two_ends_eV": {"r²SCAN": [2.44, 2.44]}, "top_over_the_lowest_form_eV": {"r²SCAN": 2.53}}], "lowest_route_in_any_direction": {"hops_in_a_repeat": 5, "repeat_A": 2.7, "highest_hop": 3, "migration_barrier_eV": {"r²SCAN": 2.53, "PBEsol": 2.62, "RPBE": 2.34}}}, {"defect": "Sn as an interstitial, or on a site beside an interstitial Ru atom", "not_calculated": "The learned potential put this defect's forms, and any routes that it found, over 1 eV above another's."}], "at_the_boundary": [{"defect": "Sn on a site", "searched": {"PET-MAD": {"starts": 23, "forms": 7}, "r²SCAN": {"forms": 3}}, "forms": [{"form": "A", "Sn": {"height_A": 0.67, "neighbours_A": {"Ru": [2.6, 2.63, 2.65, 2.69, 2.72, 2.74, 2.76, 2.77, 2.78, 2.86, 2.98, 3.09, 3.38]}, "next_atom_beyond_those_A": 3.73, "Voronoi_volume_A3": 14.8, "from_the_nearest_Ru_site_A": 0.08, "Bader_charge_e": 0.61}, "over_the_lowest_form_eV": {"r²SCAN": 0.0}}, {"form": "B", "Sn": {"height_A": 1.31, "neighbours_A": {"Ru": [2.62, 2.63, 2.64, 2.71, 2.72, 2.73, 2.76, 2.78, 2.81, 2.82, 2.97, 3.17, 3.31]}, "next_atom_beyond_those_A": 3.75, "Voronoi_volume_A3": 14.8, "from_the_nearest_Ru_site_A": 0.05, "Bader_charge_e": 0.62}, "over_the_lowest_form_eV": {"r²SCAN": 0.01}}, {"form": "C", "Sn": {"height_A": 0.0, "neighbours_A": {"Ru": [2.62, 2.62, 2.67, 2.67, 2.7, 2.7, 2.78, 2.78, 2.83, 2.83, 2.95, 2.96]}, "next_atom_beyond_those_A": 3.64, "Voronoi_volume_A3": 14.7, "from_the_nearest_Ru_site_A": 0.01, "Bader_charge_e": 0.6}, "over_the_lowest_form_eV": {"r²SCAN": 0.08}}], "lowest_form_over_the_lowest_state_of_Sn_here_eV": {"r²SCAN": 0.0, "PBEsol": 0.0, "RPBE": 0.0}}, {"defect": "Sn in place of Ru, with one Ru vacancy", "searched": {"PET-MAD": {"starts": 267, "forms": 243, "paths": 792}, "r²SCAN": {"forms": 32, "paths": 28, "further_tops_looked_at": 29}}, "forms": [{"form": "A", "Sn": {"height_A": 0.7, "neighbours_A": {"Ru": [2.59, 2.64, 2.67, 2.73, 2.76, 2.79, 2.8, 2.84, 2.84, 3.08, 3.11]}, "next_atom_beyond_those_A": 3.53, "Voronoi_volume_A3": 17.0, "from_the_nearest_Ru_site_A": 0.42, "Bader_charge_e": 0.59}, "emptiest_Ru_site_before_it_was_emptied": {"height_A": 1.34, "neighbours_A": {"Ru": [2.57, 2.58, 2.58, 2.63, 2.67, 2.67, 2.68, 2.69, 2.69, 2.7, 2.85, 3.11]}, "next_atom_beyond_those_A": 3.41, "Voronoi_volume_A3": 13.7}, "nearest_atom_to_that_site_now_A": 2.18, "Sn_to_that_A": 2.18, "over_the_lowest_form_eV": {"r²SCAN": 0.0}}, {"form": "B", "Sn": {"height_A": 0.05, "neighbours_A": {"Ru": [2.6, 2.62, 2.64, 2.69, 2.74, 2.76, 2.78, 2.8, 2.82, 2.99, 3.02]}, "next_atom_beyond_those_A": 3.5, "Voronoi_volume_A3": 16.0, "from_the_nearest_Ru_site_A": 0.18, "Bader_charge_e": 0.57}, "emptiest_Ru_site_before_it_was_emptied": {"height_A": 0.72, "neighbours_A": {"Ru": [2.52, 2.57, 2.61, 2.64, 2.65, 2.65, 2.66, 2.67, 2.7, 2.72, 2.99, 3.11]}, "next_atom_beyond_those_A": 3.41, "Voronoi_volume_A3": 13.7}, "nearest_atom_to_that_site_now_A": 2.48, "Sn_to_that_A": 2.48, "over_the_lowest_form_eV": {"r²SCAN": 0.27}}, {"form": "C", "Sn": {"height_A": 0.61, "neighbours_A": {"Ru": [2.58, 2.6, 2.69, 2.69, 2.75, 2.76, 2.84, 2.87, 2.89, 2.9, 2.98]}, "next_atom_beyond_those_A": 3.49, "Voronoi_volume_A3": 16.3, "from_the_nearest_Ru_site_A": 0.2, "Bader_charge_e": 0.59}, "emptiest_Ru_site_before_it_was_emptied": {"height_A": 0.0, "neighbours_A": {"Ru": [2.58, 2.58, 2.61, 2.61, 2.65, 2.65, 2.71, 2.71, 2.78, 2.78, 2.85, 2.85]}, "next_atom_beyond_those_A": 3.63, "Voronoi_volume_A3": 13.7}, "nearest_atom_to_that_site_now_A": 2.43, "Sn_to_that_A": 2.48, "over_the_lowest_form_eV": {"r²SCAN": 0.38}}, {"form": "D", "Sn": {"height_A": 1.9, "neighbours_A": {"Ru": [2.63, 2.64, 2.68, 2.69, 2.72, 2.77, 2.81, 2.81, 2.84, 2.89, 2.98]}, "next_atom_beyond_those_A": 3.39, "Voronoi_volume_A3": 16.0, "from_the_nearest_Ru_site_A": 0.17, "Bader_charge_e": 0.59}, "emptiest_Ru_site_before_it_was_emptied": {"height_A": 1.34, "neighbours_A": {"Ru": [2.57, 2.58, 2.58, 2.63, 2.67, 2.67, 2.68, 2.69, 2.69, 2.7, 2.85, 3.11]}, "next_atom_beyond_those_A": 3.41, "Voronoi_volume_A3": 13.7}, "nearest_atom_to_that_site_now_A": 2.43, "Sn_to_that_A": 2.51, "over_the_lowest_form_eV": {"r²SCAN": 0.43}}, {"form": "E", "Sn": {"height_A": 0.68, "neighbours_A": {"Ru": [2.59, 2.64, 2.65, 2.67, 2.73, 2.74, 2.74, 2.76, 2.85, 2.86, 3.01, 3.13]}, "next_atom_beyond_those_A": 3.36, "Voronoi_volume_A3": 14.9, "from_the_nearest_Ru_site_A": 0.07, "Bader_charge_e": 0.65}, "emptiest_Ru_site_before_it_was_emptied": {"height_A": 0.72, "neighbours_A": {"Ru": [2.52, 2.57, 2.61, 2.64, 2.65, 2.65, 2.66, 2.67, 2.7, 2.72, 2.99, 3.11]}, "next_atom_beyond_those_A": 3.41, "Voronoi_volume_A3": 13.7}, "nearest_atom_to_that_site_now_A": 2.34, "Sn_to_that_A": 5.04, "over_the_lowest_form_eV": {"r²SCAN": 0.49}}, {"form": "F", "Sn": {"height_A": 1.85, "neighbours_A": {"Ru": [2.67, 2.69, 2.7, 2.72, 2.73, 2.75, 2.76, 2.78, 2.87, 2.88, 3.02]}, "next_atom_beyond_those_A": 3.62, "Voronoi_volume_A3": 16.3, "from_the_nearest_Ru_site_A": 0.19, "Bader_charge_e": 0.56}, "emptiest_Ru_site_before_it_was_emptied": {"height_A": 0.72, "neighbours_A": {"Ru": [2.52, 2.57, 2.61, 2.64, 2.65, 2.65, 2.66, 2.67, 2.7, 2.72, 2.99, 3.11]}, "next_atom_beyond_those_A": 3.41, "Voronoi_volume_A3": 13.7}, "nearest_atom_to_that_site_now_A": 2.4, "Sn_to_that_A": 2.46, "over_the_lowest_form_eV": {"r²SCAN": 0.52}}, {"form": "G", "Sn": {"height_A": 0.77, "neighbours_A": {"Ru": [2.58, 2.61, 2.71, 2.72, 2.72, 2.79, 2.81, 2.83, 2.83, 3.0, 3.01]}, "next_atom_beyond_those_A": 3.54, "Voronoi_volume_A3": 16.5, "from_the_nearest_Ru_site_A": 0.27, "Bader_charge_e": 0.57}, "emptiest_Ru_site_before_it_was_emptied": {"height_A": 1.94, "neighbours_A": {"Ru": [2.58, 2.62, 2.65, 2.65, 2.66, 2.67, 2.68, 2.7, 2.72, 2.72, 2.74, 2.78]}, "next_atom_beyond_those_A": 3.63, "Voronoi_volume_A3": 13.6}, "nearest_atom_to_that_site_now_A": 2.3, "Sn_to_that_A": 2.4, "over_the_lowest_form_eV": {"r²SCAN": 0.62}}, {"form": "H", "Sn": {"height_A": 0.66, "neighbours_A": {"Ru": [2.62, 2.63, 2.65, 2.7, 2.71, 2.71, 2.77, 2.79, 2.8, 2.83, 2.97, 3.1, 3.37]}, "next_atom_beyond_those_A": 3.74, "Voronoi_volume_A3": 14.8, "from_the_nearest_Ru_site_A": 0.09, "Bader_charge_e": 0.61}, "emptiest_Ru_site_before_it_was_emptied": {"height_A": 0.0, "neighbours_A": {"Ru": [2.58, 2.58, 2.61, 2.61, 2.65, 2.65, 2.71, 2.71, 2.78, 2.78, 2.85, 2.85]}, "next_atom_beyond_those_A": 3.63, "Voronoi_volume_A3": 13.7}, "nearest_atom_to_that_site_now_A": 2.42, "Sn_to_that_A": 4.35, "over_the_lowest_form_eV": {"r²SCAN": 0.76}}, {"form": "I", "Sn": {"height_A": 1.9, "neighbours_A": {"Ru": [2.67, 2.68, 2.7, 2.73, 2.74, 2.74, 2.75, 2.75, 2.81, 2.82, 2.83, 2.86]}, "next_atom_beyond_those_A": 3.6, "Voronoi_volume_A3": 14.8, "from_the_nearest_Ru_site_A": 0.05, "Bader_charge_e": 0.61}, "emptiest_Ru_site_before_it_was_emptied": {"height_A": 1.34, "neighbours_A": {"Ru": [2.57, 2.58, 2.58, 2.63, 2.67, 2.67, 2.68, 2.69, 2.69, 2.7, 2.85, 3.11]}, "next_atom_beyond_those_A": 3.41, "Voronoi_volume_A3": 13.7}, "nearest_atom_to_that_site_now_A": 2.46, "Sn_to_that_A": 4.24, "over_the_lowest_form_eV": {"r²SCAN": 1.04}}], "lowest_form_over_the_lowest_state_of_Sn_here_eV": {"r²SCAN": 1.27, "PBEsol": 1.44, "RPBE": 1.2}, "main_hops": [{"hop": 1, "between_forms": ["F", "G"], "atoms_that_move_A": [["Sn", 2.21]], "Sn_at_the_top": {"height_A": 1.27, "neighbours_A": {"Ru": [2.54, 2.56, 2.6, 2.64, 2.9, 2.96, 3.01, 3.01]}, "next_atom_beyond_those_A": 3.25, "Voronoi_volume_A3": 18.1, "Bader_charge_e": 0.66}, "top_over_its_two_ends_eV": {"r²SCAN": [0.56, 0.46]}, "top_over_the_lowest_form_eV": {"r²SCAN": 1.08}}, {"hop": 2, "between_forms": ["one that isn't listed", "one that isn't listed"], "atoms_that_move_A": [["Ru", 2.45]], "Ru_at_the_top": {"height_A": 0.25, "neighbours_A": {"Ru": [2.4, 2.49, 2.52, 2.55, 2.73, 2.94, 3.01, 3.01]}, "next_atom_beyond_those_A": 3.22, "Voronoi_volume_A3": 16.7, "Bader_charge_e": 0.06}, "top_over_the_lowest_form_eV": {"r²SCAN": 1.87}}, {"hop": 3, "between_forms": ["C", "one that isn't listed"], "atoms_that_move_A": [["Ru", 2.51]], "Ru_at_the_top": {"height_A": 0.71, "neighbours_A": {"Ru": [2.45, 2.52, 2.6, 2.82, 2.93, 3.06, 3.06, 3.09], "Sn": [2.76]}, "next_atom_beyond_those_A": 3.22, "Voronoi_volume_A3": 17.6, "Bader_charge_e": 0.03}, "top_over_the_lowest_form_eV": {"r²SCAN": 1.89}}, {"hop": 4, "between_forms": ["E", "H"], "atoms_that_move_A": [["Ru", 2.41]], "Ru_at_the_top": {"height_A": 0.22, "neighbours_A": {"Ru": [2.39, 2.48, 2.53, 2.54, 2.75, 3.02, 3.03]}, "next_atom_beyond_those_A": 3.04, "Voronoi_volume_A3": 16.6, "Bader_charge_e": 0.05}, "top_over_its_two_ends_eV": {"r²SCAN": [1.39, 1.13]}, "top_over_the_lowest_form_eV": {"r²SCAN": 1.89}}, {"hop": 5, "between_forms": ["one that isn't listed", "one that isn't listed"], "atoms_that_move_A": [["Ru", 2.53]], "Ru_at_the_top": {"height_A": 0.86, "neighbours_A": {"Ru": [2.43, 2.54, 2.74, 2.74, 2.8, 2.92, 3.06, 3.09], "Sn": [2.64]}, "next_atom_beyond_those_A": 3.25, "Voronoi_volume_A3": 17.5, "Bader_charge_e": -0.01}, "top_over_the_lowest_form_eV": {"r²SCAN": 1.9}}, {"hop": 6, "between_forms": ["one that isn't listed", "one that isn't listed"], "atoms_that_move_A": [["Ru", 2.36]], "Ru_at_the_top": {"height_A": 0.27, "neighbours_A": {"Ru": [2.39, 2.47, 2.55, 2.58, 2.74, 2.99, 3.01, 3.02]}, "next_atom_beyond_those_A": 3.25, "Voronoi_volume_A3": 17.0, "Bader_charge_e": 0.06}, "top_over_the_lowest_form_eV": {"r²SCAN": 1.9}}, {"hop": 7, "between_forms": ["I", "D"], "atoms_that_move_A": [["Ru", 2.52]], "Ru_at_the_top": {"height_A": 0.09, "neighbours_A": {"Ru": [2.45, 2.47, 2.58, 2.61, 2.64, 2.71, 2.79, 2.87]}, "next_atom_beyond_those_A": 3.28, "Voronoi_volume_A3": 16.7, "Bader_charge_e": 0.06, "moment_muB": 0.45}, "top_over_its_two_ends_eV": {"r²SCAN": [0.87, 1.48]}, "top_over_the_lowest_form_eV": {"r²SCAN": 1.91}}], "lowest_route_along_[1-100]": {"hops_in_a_repeat": 25, "repeat_A": {"[1-100]": 2.34, "[11-2-6]": 4.47}, "highest_hop": 7, "migration_barrier_eV": {"r²SCAN": 1.91, "PBEsol": 1.96, "RPBE": 1.77}}, "lowest_route_along_[11-2-6]": {"hops_in_a_repeat": 25, "repeat_A": {"[1-100]": 2.34, "[11-2-6]": 4.47}, "highest_hop": 7, "migration_barrier_eV": {"r²SCAN": 1.91, "PBEsol": 1.96, "RPBE": 1.77}}}, {"defect": "Sn as an interstitial, or on a site beside an interstitial Ru atom", "not_calculated": "The learned potential put this defect's forms, and any routes that it found, over 1 eV above another's."}], "result": {"in the perfect crystal": {"carried_in_r²SCAN_by": "Sn in place of Ru, with one Ru vacancy", "activation_energy_eV": {"r²SCAN": 4.78, "PBEsol": 5.06, "RPBE": 4.44}}, "along [1-100]": {"carried_in_r²SCAN_by": "Sn in place of Ru, with one Ru vacancy", "activation_energy_eV": {"r²SCAN": 3.18, "PBEsol": 3.41, "RPBE": 2.97}}, "along [11-2-6]": {"carried_in_r²SCAN_by": "Sn in place of Ru, with one Ru vacancy", "activation_energy_eV": {"r²SCAN": 3.18, "PBEsol": 3.41, "RPBE": 2.97}}, "segregation_energy_eV_negative_if_bound": {"r²SCAN": -0.53, "PBEsol": -0.55, "RPBE": -0.5}, "easiest_top_over_the_lowest_state_in_the_perfect_crystal_eV": {"r²SCAN": 2.65, "PBEsol": 2.86, "RPBE": 2.47}, "easiest_direction_less_the_perfect_crystal_eV": {"r²SCAN": -1.6, "PBEsol": -1.65, "RPBE": -1.48}, "agreement": "The methods agree on the sign. In r²SCAN, PBEsol and RPBE the activation energy is lower along the boundary. They span 0.17 eV, or 10% of the largest.", "with_the_segregation_energy_counted": {"about": "That difference plus the segregation energy is the change in the activation energy of the flux of Sn, while it's dilute and in equilibrium with the perfect crystal. A strongly bound one soon fills its sites, and then gains less.", "easiest_direction_less_the_perfect_crystal_eV": {"r²SCAN": -2.13, "PBEsol": -2.2, "RPBE": -1.98}, "agreement": "The methods agree on the sign. In r²SCAN, PBEsol and RPBE that flux has a lower activation energy along the boundary. They span 0.22 eV, or 10% of the largest."}, "log10_rates": {"about": "The common logarithm of (kT/h) exp(−E/kT), per second, with that activation energy as E. The prefactor is assumed, and entropies and correlation are left out, so it may be off by a few powers of ten.", "at_100_C": {"easiest direction": {"r²SCAN": -30.1, "PBEsol": -33.2, "RPBE": -27.2, "spread": 6.0}, "perfect crystal": {"r²SCAN": -51.7, "PBEsol": -55.4, "RPBE": -47.1, "spread": 8.3}}, "at_400_C": {"easiest direction": {"r²SCAN": -10.7, "PBEsol": -12.4, "RPBE": -9.1, "spread": 3.3}, "perfect crystal": {"r²SCAN": -22.6, "PBEsol": -24.7, "RPBE": -20.1, "spread": 4.6}}}}, "structures": {"of": "Sn in place of Ru, with one Ru vacancy, at the boundary, relaxed in r²SCAN", "cell_A": [[9.3673, 0.0, 0.0], [-4.6836, 8.9433, 0.0], [0.0, 0.0, 25.8807]], "boundary_at_z_A": 12.94, "symbols": "Ru Ru Ru Ru Ru Ru Ru Ru Ru Ru Ru Ru Ru Ru Ru Ru Ru Ru Ru Ru Ru Ru Ru Ru Ru Ru Ru Ru Ru Ru Ru Ru Ru Ru Ru Ru Ru Ru Ru Ru Ru Ru Ru Ru Ru Ru Ru Ru Ru Ru Ru Ru Ru Ru Ru Ru Ru Ru Ru Ru Ru Ru Ru Ru Ru Ru Ru Ru Ru Ru Ru Ru Ru Ru Ru Ru Ru Ru Ru Ru Ru Ru Ru Ru Ru Ru Ru Ru Ru Ru Ru Ru Ru Ru Ru Ru Ru Ru Ru Ru Ru Ru Ru Ru Ru Ru Ru Ru Ru Ru Ru Ru Ru Ru Ru Ru Ru Ru Ru Ru Ru Ru Ru Ru Ru Ru Ru Ru Ru Ru Ru Ru Ru Ru Ru Ru Ru Ru Ru Ru Ru Ru Ru Ru Ru Ru Ru Ru Ru Ru Ru Ru Ru Ru Ru Ru Ru Ru Sn", "lowest_form_A": [[2.34, 2.52, 0.0], [1.03, 0.38, 0.72], [0.16, 2.82, 1.34], [3.35, 0.81, 1.94], [1.33, 0.81, 23.94], [-0.16, 2.82, 24.54], [3.65, 0.38, 25.16], [0.0, 6.99, 0.0], [-1.31, 4.85, 0.72], [-2.18, 7.29, 1.34], [1.01, 5.28, 1.94], [-1.01, 5.28, 23.94], [-2.5, 7.29, 24.54], [1.31, 4.85, 25.16], [7.02, 2.52, 0.0], [5.72, 0.38, 0.72], [4.84, 2.82, 1.34], [8.03, 0.81, 1.94], [6.02, 0.81, 23.94], [4.53, 2.82, 24.54], [8.33, 0.38, 25.16], [4.68, 6.99, 0.0], [3.38, 4.85, 0.72], [2.5, 7.29, 1.34], [5.69, 5.28, 1.94], [3.68, 5.28, 23.94], [2.18, 7.29, 24.54], [5.99, 4.85, 25.16], [2.5, 3.23, 2.61], [0.97, 1.2, 3.25], [0.19, 3.65, 3.89], [3.31, 1.62, 4.54], [2.53, 4.06, 5.19], [0.97, 2.03, 5.83], [2.52, -0.01, 6.47], [3.31, 2.42, 7.1], [0.18, 0.4, 7.74], [0.97, 2.84, 8.4], [2.53, 0.79, 9.07], [-1.37, 3.24, 9.67], [0.15, 1.23, 10.32], [1.07, 3.61, 10.97], [2.52, 1.6, 11.63], [-0.0, 1.96, 12.92], [1.37, 4.09, 13.71], [2.18, 1.65, 14.3], [-1.0, 3.67, 14.93], [-0.15, 1.25, 15.55], [1.37, 3.28, 16.2], [2.16, 0.82, 16.83], [-0.96, 2.86, 17.47], [-0.18, 0.42, 18.13], [1.37, 2.44, 18.78], [2.16, 0.0, 19.41], [-0.97, 2.04, 20.05], [2.16, 4.07, 20.69], [1.38, 1.63, 21.34], [-0.19, 3.66, 21.99], [3.71, 1.2, 22.63], [2.18, 3.23, 23.27], [0.16, 7.7, 2.61], [-1.37, 5.67, 3.25], [-2.15, 8.12, 3.88], [0.96, 6.08, 4.54], [0.18, 8.53, 5.19], [-1.38, 6.5, 5.83], [0.18, 4.47, 6.5], [0.97, 6.9, 7.1], [-2.16, 4.88, 7.75], [-1.37, 7.3, 8.4], [0.19, 5.28, 9.05], [-3.74, 7.76, 9.68], [-2.22, 5.75, 10.28], [-1.32, 8.1, 11.0], [-3.67, 8.59, 12.21], [-2.49, 6.52, 13.04], [-1.03, 8.57, 13.64], [-0.15, 6.15, 14.26], [-3.37, 8.14, 14.91], [-2.52, 5.72, 15.54], [-0.98, 7.76, 16.18], [-0.19, 5.32, 16.81], [-3.31, 7.32, 17.48], [-2.53, 4.88, 18.13], [-0.97, 6.92, 18.77], [-0.18, 4.48, 19.41], [-3.31, 6.51, 20.05], [-0.18, 8.54, 20.69], [-0.97, 6.1, 21.34], [-2.53, 8.13, 21.99], [1.37, 5.68, 22.63], [-0.16, 7.7, 23.27], [7.18, 3.23, 2.61], [5.65, 1.2, 3.25], [4.87, 3.65, 3.89], [7.99, 1.62, 4.54], [7.21, 4.05, 5.19], [5.65, 2.03, 5.83], [7.21, -0.01, 6.47], [7.99, 2.44, 7.13], [4.87, 0.39, 7.75], [5.65, 2.83, 8.4], [7.2, 0.8, 9.05], [3.35, 3.25, 9.71], [4.84, 1.19, 10.32], [5.64, 3.61, 10.96], [7.14, 1.6, 11.7], [3.36, 4.08, 12.21], [4.73, 1.94, 12.9], [5.99, 4.08, 13.61], [6.89, 1.67, 14.3], [3.69, 3.67, 14.87], [4.53, 1.25, 15.54], [6.05, 3.28, 16.19], [6.84, 0.82, 16.83], [3.72, 2.86, 17.48], [4.5, 0.42, 18.13], [6.06, 2.45, 18.77], [6.84, 0.0, 19.41], [3.71, 2.04, 20.05], [6.84, 4.07, 20.69], [6.06, 1.63, 21.34], [4.49, 3.66, 21.99], [8.4, 1.2, 22.63], [6.87, 3.23, 23.27], [4.84, 7.7, 2.61], [3.31, 5.67, 3.25], [2.53, 8.12, 3.89], [5.65, 6.09, 4.54], [4.87, 8.53, 5.19], [3.31, 6.49, 5.83], [4.86, 4.46, 6.47], [5.65, 6.9, 7.11], [2.53, 4.87, 7.75], [3.31, 7.31, 8.39], [4.85, 5.29, 9.07], [0.97, 7.72, 9.71], [2.51, 5.7, 10.31], [3.33, 8.11, 10.99], [4.86, 6.1, 11.58], [1.0, 8.5, 12.17], [2.27, 6.41, 12.9], [3.63, 8.56, 13.65], [4.5, 6.12, 14.24], [1.33, 8.14, 14.88], [2.17, 5.72, 15.55], [3.71, 7.75, 16.18], [4.49, 5.3, 16.82], [1.37, 7.33, 17.48], [2.15, 4.88, 18.13], [3.71, 6.92, 18.77], [4.5, 4.48, 19.41], [1.37, 6.51, 20.05], [4.5, 8.54, 20.69], [3.72, 6.1, 21.34], [2.15, 8.13, 21.99], [6.05, 5.67, 22.63], [4.53, 7.7, 23.27], [-1.04, 4.42, 12.24]], "top_of_the_easiest_route_A": [[2.34, 2.52, 0.0], [1.03, 0.38, 0.72], [0.16, 2.82, 1.34], [3.35, 0.81, 1.94], [1.33, 0.81, 23.94], [-0.16, 2.82, 24.54], [3.65, 0.38, 25.16], [0.0, 6.99, 0.0], [-1.31, 4.85, 0.72], [-2.18, 7.29, 1.34], [1.01, 5.28, 1.94], [-1.01, 5.28, 23.94], [-2.5, 7.29, 24.54], [1.31, 4.85, 25.16], [7.02, 2.52, 0.0], [5.72, 0.38, 0.72], [4.84, 2.82, 1.34], [8.03, 0.81, 1.94], [6.02, 0.81, 23.94], [4.53, 2.82, 24.54], [8.33, 0.38, 25.16], [4.68, 6.99, 0.0], [3.38, 4.85, 0.72], [2.5, 7.29, 1.34], [5.69, 5.28, 1.94], [3.68, 5.28, 23.94], [2.18, 7.29, 24.54], [5.99, 4.85, 25.16], [2.5, 3.23, 2.61], [0.98, 1.21, 3.24], [0.2, 3.66, 3.88], [3.32, 1.63, 4.54], [2.55, 4.07, 5.19], [0.98, 2.05, 5.84], [2.54, 0.01, 6.47], [3.34, 2.44, 7.11], [0.21, 0.42, 7.76], [1.0, 2.85, 8.36], [2.56, 0.83, 9.06], [-1.37, 3.29, 9.65], [0.18, 1.22, 10.33], [2.57, 1.58, 11.6], [-1.34, 4.13, 12.25], [-0.09, 1.93, 13.02], [1.29, 4.13, 13.74], [2.14, 1.64, 14.28], [-1.0, 3.7, 14.85], [-0.2, 1.23, 15.56], [1.34, 3.25, 16.2], [2.13, 0.81, 16.84], [-1.01, 2.83, 17.48], [-0.21, 0.39, 18.13], [1.35, 2.42, 18.78], [2.14, -0.01, 19.42], [-0.99, 2.02, 20.05], [2.14, 4.05, 20.7], [1.36, 1.61, 21.34], [-0.2, 3.65, 21.99], [3.7, 1.2, 22.64], [2.18, 3.22, 23.27], [0.16, 7.7, 2.61], [-1.36, 5.68, 3.25], [-2.14, 8.13, 3.89], [0.98, 6.1, 4.54], [0.2, 8.55, 5.18], [-1.36, 6.52, 5.83], [0.2, 4.5, 6.49], [1.01, 6.94, 7.09], [-2.14, 4.91, 7.75], [-1.35, 7.34, 8.41], [0.21, 5.36, 8.99], [-3.66, 7.76, 9.7], [-2.13, 5.74, 10.33], [-1.25, 8.08, 11.07], [-0.01, 6.33, 12.85], [-3.65, 8.6, 12.25], [-2.47, 6.43, 13.08], [-1.04, 8.55, 13.69], [-3.37, 8.12, 14.93], [-2.56, 5.67, 15.59], [-1.0, 7.71, 16.17], [-0.22, 5.27, 16.84], [-3.34, 7.31, 17.5], [-2.56, 4.86, 18.14], [-1.0, 6.9, 18.78], [-0.2, 4.46, 19.38], [-3.33, 6.49, 20.06], [-0.2, 8.52, 20.69], [-0.98, 6.08, 21.34], [-2.54, 8.12, 22.0], [1.36, 5.67, 22.63], [-0.16, 7.69, 23.27], [7.19, 3.23, 2.61], [5.66, 1.21, 3.25], [4.88, 3.66, 3.89], [8.0, 1.63, 4.54], [7.23, 4.07, 5.19], [5.67, 2.04, 5.83], [7.23, 0.01, 6.46], [8.02, 2.45, 7.11], [4.89, 0.41, 7.76], [5.68, 2.86, 8.42], [7.23, 0.83, 9.05], [3.36, 3.27, 9.67], [4.86, 1.23, 10.35], [5.71, 3.67, 11.0], [7.24, 1.68, 11.56], [3.52, 4.14, 12.3], [4.63, 1.95, 13.01], [5.95, 4.05, 13.67], [6.86, 1.62, 14.27], [3.64, 3.63, 14.91], [4.49, 1.19, 15.55], [6.03, 3.23, 16.2], [6.8, 0.79, 16.82], [3.7, 2.82, 17.49], [4.47, 0.38, 18.12], [6.03, 2.41, 18.77], [6.82, -0.02, 19.41], [3.69, 2.02, 20.05], [6.82, 4.05, 20.69], [6.05, 1.61, 21.34], [4.49, 3.64, 21.99], [8.39, 1.2, 22.63], [6.86, 3.22, 23.27], [4.84, 7.7, 2.61], [3.32, 5.68, 3.25], [2.54, 8.13, 3.89], [5.66, 6.1, 4.54], [4.88, 8.55, 5.18], [3.33, 6.51, 5.83], [4.88, 4.48, 6.47], [5.67, 6.93, 7.11], [2.56, 4.89, 7.74], [3.35, 7.35, 8.38], [4.91, 5.31, 9.08], [0.99, 7.75, 9.73], [2.59, 5.78, 10.28], [3.37, 8.15, 10.98], [4.9, 6.16, 11.6], [1.07, 8.63, 12.23], [2.44, 6.44, 12.83], [3.63, 8.54, 13.67], [4.46, 6.07, 14.28], [1.24, 8.01, 14.82], [2.13, 5.7, 15.58], [3.68, 7.72, 16.19], [4.47, 5.27, 16.81], [1.33, 7.29, 17.48], [2.13, 4.86, 18.13], [3.69, 6.9, 18.77], [4.48, 4.45, 19.42], [1.35, 6.49, 20.05], [4.48, 8.53, 20.7], [3.7, 6.08, 21.34], [2.14, 8.12, 22.0], [6.05, 5.67, 22.63], [4.52, 7.7, 23.27], [1.01, 3.78, 11.06]]}, "run_times": ["search for forms and paths on the learned potential PET-MAD, 18 runs (95 to 160 atoms): 2 to 2,326 s each on 8 vCPUs (AMD EPYC, Intel Xeon).", "search for forms and paths on the learned potential PET-MAD, 2 runs (159 to 161 atoms): 2,780 to 9,403 s each on 16 vCPUs (AMD EPYC, Intel Xeon).", "force constants on the learned potential PET-MAD, from which DFT's optimiser starts, 23 runs (159 to 160 atoms): 48 to 230 s each on 8 vCPUs (AMD EPYC, Intel Xeon).", "r²SCAN relaxations of forms, paths and saddles in the DFT code, 27 runs (159 to 160 atoms): 15 to 298 s each on one H100.", "r²SCAN single point, with a search for lower electronic states, in the DFT code, 21 runs (159 to 160 atoms): 57 to 88 s each on one H100.", "PBEsol stresses of the perfect crystal, for its lattice, in the DFT code (2 atoms): 13 s on 16 vCPUs (AMD EPYC).", "PBEsol single point, with a search for lower electronic states, in the DFT code, 6 runs (159 to 160 atoms): 27 to 33 s each on one H100.", "RPBE stresses of the perfect crystal, for its lattice, in the DFT code (2 atoms): 13 s on 16 vCPUs (AMD EPYC).", "RPBE single point, with a search for lower electronic states, in the DFT code, 7 runs (159 to 160 atoms): 28 to 43 s each on one H100.", "PBEsol single point, with a search for lower electronic states, in the DFT code (160 atoms): 29 s on one H200.", "r²SCAN relaxations of forms, paths and saddles in the DFT code, 7 runs (95 to 96 atoms): 186 to 568 s each on 8 vCPUs (AMD EPYC, AMD EPYC 9755).", "r²SCAN single point, with a search for lower electronic states, in the DFT code, 7 runs (95 to 96 atoms): 676 to 1,143 s each on 8 vCPUs (AMD EPYC, AMD EPYC 9755).", "PBEsol single point, with a search for lower electronic states, in the DFT code, 5 runs (95 to 96 atoms): 238 to 513 s each on 8 vCPUs (AMD EPYC, AMD EPYC 9755).", "RPBE single point, with a search for lower electronic states, in the DFT code, 5 runs (95 to 96 atoms): 251 to 523 s each on 8 vCPUs (AMD EPYC, AMD EPYC 9755)."]}